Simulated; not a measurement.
{"property": "how strain changes a point defect's energies", "host": "4H-SiC", "formula": "SiC", "defect": "Rh on a site of Si", "symbol": "Rh_Si", "method": "Plane-wave PAW DFT, in a supercell of 400 sites with one k-point at Γ, Gaussian smearing of 0.01 eV and no symmetry, at 0 K and without vibrations, dispersion or spin–orbit coupling. Each charge starts from its own lowest site, structure and spin, which a search of many sites, rebonded shapes and random moves had found in r²SCAN and HSE06, without strain. HSE06 relaxed the atoms to 0.005 eV/Å without strain, and to 0.01 at each strain of the series. DD-r²SCAN and r²SCAN each moved the atoms again, without strain. Each method has its own lattice and elastic constants, and its cutoff's middle is 390 eV in HSE06, 450 eV in DD-r²SCAN and 450 eV in r²SCAN. DD-r²SCAN is a dielectric-dependent global hybrid on r²SCAN, whose 15.1% of exact exchange is the inverse of r²SCAN's optical permittivity. G₀W₀ gives only the slope of the host's gap, on r²SCAN's orbitals and lattice and among 6×6×2 k-points. Each relaxed cell was searched for lower electronic states, with an open shell's net spin held. A strained one starts from the unstrained structure and magnetic order, so another form may come lower under strain. Dipoles come from the stress less the perfect supercell's, averaged over the defect's own symmetry. Charged formation energies have Kumagai and Oba's correction, with r²SCAN's static permittivity and its slope in the strain. Their dipoles take the band edge's own slope, in place of the program's estimated offset.", "known_error": "Against measurements, and as a share of their mean size, HSE06 missed the volumes of 12 dopants in Si, Ge, GaAs and diamond by 20% on average, the pressure shifts of 16 levels in Si, Ge, GaAs and InP by 19%, and the traceless dipoles of 6 defects in Si and diamond by 26%, with every clear sign right. Most of those levels' shifts are largely the band's own. No other host was checked, and so no oxide or nitride.", "definitions": "Strain and stress are positive in tension. The conventional cell's a lies along x and its b in the plane of x and y, and tensors are listed as xx, yy, zz, yz, xz and xy. The elastic dipole is minus the formation energy's slope in the strain, with the atoms' chemical potentials fixed. The relaxation volume is that energy's slope in the pressure, where 1 Å³ is 6.24 meV/GPa. It's the crystal's change of volume at a fixed number of sites. An atom's listed neighbours are only its nearest, and may leave out bonds that are over about a tenth longer. A charged defect's values depend on where its electrons go, and have the Fermi level tied to the valence band's top unless they name the conduction band. Where a strain splits either edge, dipoles and slopes take its mean, while the series takes the highest valence state and the lowest conduction one. Under biaxial strain the crystal is a film on the named plane with a free face, and under uniaxial stress a bar along the named direction with free sides, both by linear elasticity. Slopes are for the printed orientation under each equivalent plane or direction. The series takes at each sign the one that lowers the energy most, as if the defect could turn. Each charge is oriented and turned by itself, so the difference of two charges' printed slopes needn't be a level's. The values hold only for the printed form and its copies under the host's symmetry. Any form on an unlike site or along an unlike bond (basal instead of along c, or the reverse) wasn't strained, though it can lie close in energy and have slopes of the other sign.", "notes": ["By the search it can also take the charge -2, at which it wasn't strained."], "host_crystal": {"space_group": "P6_3mc", "a_b_c_Å": {"HSE06": [3.073, 3.073, 10.056], "DD-r²SCAN": [3.069, 3.069, 10.048], "r²SCAN": [3.078, 3.078, 10.077]}, "volume_per_atom_Å3": {"HSE06": 10.28, "DD-r²SCAN": 10.25, "r²SCAN": 10.33}, "bulk_modulus_GPa": {"HSE06": 233, "DD-r²SCAN": 235, "r²SCAN": 227}, "elastic_constants_in_HSE06_GPa": {"C11": 528, "C12": 115, "C13": 58, "C33": 577, "C44": 171, "C66": 207}, "band_gap_eV": {"HSE06": 3.15, "DD-r²SCAN": 3.51, "r²SCAN": 2.61}, "gap_under_pressure_meV_per_GPa": {"HSE06": 2.4, "DD-r²SCAN": 3.0, "r²SCAN": 2.2, "G₀W₀": 4.4}, "dipole_to_add_per_unit_charge_for_the_conduction_band_in_HSE06_eV": [-2.6, -2.6, 6.7, 0.0, 0.0, 0.0]}, "states": [{"charge": 1, "net_spin_μB": 0, "structure_in_HSE06": {"point_group_within_0.1_Å": "3m", "in_words": "One Rh has 4 C at 1.96 to 1.99 Å, and lies on a site of Si, which in the perfect crystal has 4 neighbours at a mean 1.89 Å.", "nearest_atoms_Å": ["Rh 0.00 0.00 0.00", "C 1.61 -0.93 -0.64", "C 0.00 1.86 -0.64", "C -1.61 -0.93 -0.64", "C 0.00 0.00 1.99"]}, "Bader_charges_and_volumes_in_HSE06": "Rh +0.57 e and 14.0 Å³; the perfect host's C -2.87 e and 16.3 Å³; the perfect host's Si +2.87 e and 4.3 Å³", "elastic_dipole_eV": {"HSE06": [7.3, 7.3, 3.4, 0.0, 0.0, 0.0], "DD-r²SCAN": [7.5, 7.5, 3.6, 0.0, 0.0, 0.0], "r²SCAN": [7.6, 7.6, 3.7, 0.0, 0.0, 0.0]}, "relaxation_volume_Å3": {"HSE06": 4.1, "DD-r²SCAN": 4.2, "r²SCAN": 4.5}, "relaxation_volume_with_the_Fermi_level_at_the_conduction_band_Å3": {"HSE06": 4.5, "DD-r²SCAN": 4.7, "r²SCAN": 4.8}, "slopes_of_the_formation_energy": {"meV_per_%_of_biaxial_strain": {"(0 0 1)": {"HSE06": -138, "DD-r²SCAN": -144, "r²SCAN": -146}}, "meV_per_%_of_strain_under_uniaxial_stress": {"[1 0 0], [1 1 0], [0 1 0]": {"HSE06": -55, "DD-r²SCAN": -57, "r²SCAN": -59}}}}, {"charge": 0, "net_spin_μB": 1, "structure_in_HSE06": {"point_group_within_0.04_Å": "3m", "in_words": "One Rh has 4 C at 1.98 to 2.06 Å, and lies on a site of Si, which in the perfect crystal has 4 neighbours at a mean 1.89 Å. The largest moments, in μB, are 0.41 on Rh and 0.14 on C.", "nearest_atoms_Å": ["Rh 0.00 0.00 0.00", "C 1.61 -0.93 -0.70", "C 0.00 1.86 -0.70", "C -1.61 -0.93 -0.70", "C 0.00 0.00 2.06"]}, "Bader_charges_and_volumes_in_HSE06": "Rh +0.51 e and 14.4 Å³", "elastic_dipole_eV": {"HSE06": [4.5, 4.5, 12.8, 0.0, 0.0, 0.0], "DD-r²SCAN": [4.9, 4.9, 13.2, 0.0, 0.0, 0.0], "r²SCAN": [4.8, 4.8, 12.8, 0.0, 0.0, 0.0]}, "relaxation_volume_Å3": {"HSE06": 5.0, "DD-r²SCAN": 5.2, "r²SCAN": 5.3}, "slopes_of_the_formation_energy": {"meV_per_%_of_biaxial_strain": {"(0 0 1)": {"HSE06": -66, "DD-r²SCAN": -73, "r²SCAN": -73}}, "meV_per_%_of_strain_under_uniaxial_stress": {"[1 0 0], [1 1 0], [0 1 0]": {"HSE06": -26, "DD-r²SCAN": -29, "r²SCAN": -29}}}}, {"charge": -1, "net_spin_μB": 2, "structure_in_HSE06": {"point_group_within_0.04_Å": "m", "in_words": "One Rh has 4 C at 2.00 to 2.08 Å, and lies on a site of Si, which in the perfect crystal has 4 neighbours at a mean 1.89 Å. The largest moments, in μB, are 0.88 on Rh, 0.13 on C, 0.12 on C and 0.12 on C.", "nearest_atoms_Å": ["Rh 0.00 0.00 0.00", "C 0.00 1.88 -0.69", "C 1.69 -0.92 -0.67", "C -1.69 -0.92 -0.67", "C 0.00 -0.01 2.08"]}, "Bader_charges_and_volumes_in_HSE06": "Rh +0.45 e and 14.8 Å³", "elastic_dipole_eV": {"HSE06": [9.9, 2.7, 14.4, -0.8, 0.0, 0.0], "DD-r²SCAN": [10.3, 3.1, 15.0, -0.2, 0.0, 0.0], "r²SCAN": [9.6, 2.8, 14.5, -0.5, 0.0, 0.0]}, "relaxation_volume_Å3": {"HSE06": 6.2, "DD-r²SCAN": 6.5, "r²SCAN": 6.4}, "relaxation_volume_with_the_Fermi_level_at_the_conduction_band_Å3": {"HSE06": 5.8, "DD-r²SCAN": 6.0, "r²SCAN": 6.0}, "slopes_of_the_formation_energy": {"meV_per_%_of_biaxial_strain": {"(0 0 1)": {"HSE06": -97, "DD-r²SCAN": -107, "r²SCAN": -98}}, "meV_per_%_of_strain_under_uniaxial_stress": {"[1 0 0]": {"HSE06": -82, "DD-r²SCAN": -86, "r²SCAN": -81}, "[1 1 0], [0 1 0]": {"HSE06": -17, "DD-r²SCAN": -21, "r²SCAN": -19}}}}], "levels": [{"transition": "(+1/0)", "above_the_valence_band_eV": {"HSE06": 1.57, "DD-r²SCAN": 1.7, "r²SCAN": 1.26}, "growth_of_its_distance_from_the_valence_band_meV_per_GPa": {"HSE06": 6, "DD-r²SCAN": 6, "r²SCAN": 5}, "growth_of_its_distance_from_the_conduction_band_meV_per_GPa": {"HSE06": -4, "DD-r²SCAN": -3, "r²SCAN": -3}}, {"transition": "(0/-1)", "above_the_valence_band_eV": {"HSE06": 2.2, "DD-r²SCAN": 2.35, "r²SCAN": 1.88}, "growth_of_its_distance_from_the_valence_band_meV_per_GPa": {"HSE06": 7, "DD-r²SCAN": 8, "r²SCAN": 7}, "growth_of_its_distance_from_the_conduction_band_meV_per_GPa": {"HSE06": -5, "DD-r²SCAN": -5, "r²SCAN": -4}}], "agreement_of_the_methods": "Each of the defect's volumes and slopes has 3 methods. Of the 15 that aren't close to zero, they agree on every sign, and their range is a median 8% of the largest size. They agree on the order of the charges' volumes.", "series_in_HSE06": {"hydrostatic_pressure": {"volume_change_%": [-1.5, 0.0, 1.5], "pressure_GPa": [3.6, 0.0, -3.38], "band_gap_eV": [3.154, 3.146, 3.137], "charge_+1": {"change_in_formation_energy_meV": [91, 0, -87], "the_same_at_the_conduction_band_meV": [99, 0, -96], "mean_distance_from_Rh_to_its_4_nearest_C_Å": [1.96, 1.968, 1.976]}, "charge_0": {"change_in_formation_energy_meV": [112, 0, -108], "mean_distance_from_Rh_to_its_4_nearest_C_Å": [1.994, 2.003, 2.011]}, "charge_-1": {"change_in_formation_energy_meV": [137, 0, -133], "mean_distance_from_Rh_to_its_4_nearest_C_Å": [2.026, 2.036, 2.046]}, "(+1/0)_above_the_valence_band_eV": [1.588, 1.568, 1.547], "(0/-1)_above_the_valence_band_eV": [2.228, 2.203, 2.177]}, "biaxial_strain_on_(0 0 1)": {"strain_%": [-2.0, -1.0, 0.0, 1.0, 2.0], "stress_GPa": [-13.71, -6.58, 0.0, 6.06, 11.62], "volume_change_per_unit_strain": 1.8, "band_gap_eV": [2.986, 3.073, 3.146, 3.145, 3.042], "rise_of_the_valence_top_beyond_its_mean_slope_meV": [14, 3, 0, 62, 158], "charge_+1": {"change_in_formation_energy_meV": [292, 143, 0, -76, -117], "the_same_at_the_conduction_band_meV": [133, 70, 0, -77, -221], "mean_distance_from_Rh_to_its_4_nearest_C_Å": [1.949, 1.958, 1.968, 1.978, 1.988]}, "charge_0": {"change_in_formation_energy_meV": [124, 64, 0, -67, -135], "mean_distance_from_Rh_to_its_4_nearest_C_Å": [1.982, 1.992, 2.003, 2.013, 2.024]}, "charge_-1": {"change_in_formation_energy_meV": [168, 91, 0, -162, -391], "mean_distance_from_Rh_to_its_4_nearest_C_Å": [2.014, 2.025, 2.036, 2.047, 2.061]}, "(+1/0)_above_the_valence_band_eV": [1.4, 1.489, 1.568, 1.577, 1.55], "(0/-1)_above_the_valence_band_eV": [2.246, 2.229, 2.203, 2.108, 1.946]}, "uniaxial_stress_along_[1 0 0]_unless_another_is_named": {"strain_%": [-1.0, 0.0, 1.0], "stress_GPa": [-5.12, 0.0, 4.87], "volume_change_per_unit_strain": 0.71, "band_gap_eV": [3.04, 3.146, 3.068], "rise_of_the_valence_top_beyond_its_mean_slope_meV": [55, 0, 50], "charge_+1": {"change_in_formation_energy_meV": [108, 0, -7], "the_same_at_the_conduction_band_meV": [2, 0, -85], "mean_distance_from_Rh_to_its_4_nearest_C_Å": [1.964, 1.968, 1.972]}, "charge_0": {"change_in_formation_energy_meV": [23, 0, -28], "mean_distance_from_Rh_to_its_4_nearest_C_Å": [1.998, 2.003, 2.007]}, "charge_-1": {"direction": ["[1 1 0]", null, "[1 0 0]"], "change_in_formation_energy_meV": [-58, 0, -134], "mean_distance_from_Rh_to_its_4_nearest_C_Å": [2.032, 2.036, 2.041]}, "(+1/0)_above_the_valence_band_eV": [1.483, 1.568, 1.546], "(0/-1)_above_the_valence_band_eV": [2.122, 2.203, 2.097]}}, "run_times": ["HSE06 relaxation and search for lower states of the perfect supercell, in the DFT code (400 atoms): 36 s on one H200.", "HSE06 relaxation and search for lower states, in the DFT code, 3 runs (400 atoms): 34 to 63 s each on one H200.", "HSE06 relaxations and searches for lower states under strain of the perfect supercell, in the DFT code, 3 runs (400 atoms): 63 to 113 s each on one H200.", "HSE06 relaxations and searches for lower states under strain, in the DFT code, 3 runs (400 atoms): 6,889 to 11,741 s each on 16 vCPUs (AMD EPYC).", "HSE06 relaxations and searches for lower states under strain of the perfect supercell, in the DFT code (400 atoms): 61 s on one H100.", "DD-r²SCAN relaxation and search for lower states of the perfect supercell, in the DFT code (400 atoms): 45 s on one H100.", "DD-r²SCAN relaxation and search for lower states, in the DFT code, 3 runs (400 atoms): 727 to 2,285 s each on 32 vCPUs (AMD EPYC, Intel Xeon).", "r²SCAN relaxation and search for lower states of the perfect supercell, in the DFT code (400 atoms): 122 s on 16 vCPUs (AMD EPYC).", "r²SCAN relaxation and search for lower states, in the DFT code, 3 runs (400 atoms): 162 to 476 s each on 16 vCPUs (AMD EPYC, Intel Xeon)."]}